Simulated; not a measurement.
{"series": "Adsorption of NH3 on the H-ended close-packed faces of group IV", "what_changes": "the crystal", "about": "These values are gathered from the members' own records, and the series may have further members that aren't given here. A pair of members is compared in the methods that have both. The methods disagree on it if two put it in opposite orders, each by more than any stated margin, and it's otherwise too close to tell if one is within that margin. Signs are counted likewise. A percentage is null where the mean size is within the margin. Agreement between methods doesn't show that they're right.", "quantities": [{"quantity": "adsorption energy, in eV", "methods_and_checks": ["Plane-wave PAW DFT, with one adsorbate in a periodic slab's cell. A learned potential proposed the poses, r²SCAN+rVV10 relaxed the best, and the other functionals took its lowest structure, which they relaxed again on metals and left as it was elsewhere, so another form may be lower in them. Each value is for the lowest structure found in which the adsorbate stays whole, counted from the clean slab and the free adsorbate, and is negative for binding. A member that reacted in every start, or in effect in its lowest structure, is missing. Reactions weren't searched for and no barrier was calculated, so a member with no remark on a lower product may be only metastable too. Members can also differ in their cell, as each one's coverage shows, and unlike surfaces in their slab's thickness and in how fully they're ended."], "members": [{"member": "diamond(111), with one H on each top C atom", "note": "1.1 per nm²; no bond to the surface; its class is unchecked against measurements", "r²SCAN+rVV10": -0.14, "rev-vdW-DF2": -0.12, "RPBE-D3": -0.14, "HSE06-D3": -0.13, "ωB97M-V": -0.14}, {"member": "4H-SiC(000-1), with one H on each top C atom", "note": "1.0 per nm²; no bond to the surface; its class is unchecked against measurements", "r²SCAN+rVV10": -0.14, "rev-vdW-DF2": -0.13, "RPBE-D3": -0.17, "HSE06-D3": -0.16, "ωB97M-V": -0.15}, {"member": "4H-SiC(0001), with one H on each top Si atom", "note": "1.0 per nm²; no bond to the surface; its class is unchecked against measurements", "r²SCAN+rVV10": -0.1, "rev-vdW-DF2": -0.1, "RPBE-D3": -0.12, "HSE06-D3": -0.13, "ωB97M-V": -0.11}, {"member": "Si(111), with one H on each top Si atom", "note": "0.9 per nm²; no bond to the surface; its class is unchecked against measurements", "r²SCAN+rVV10": -0.13, "rev-vdW-DF2": -0.12, "RPBE-D3": -0.1, "HSE06-D3": -0.13, "ωB97M-V": -0.17}, {"member": "Ge(111), with one H on each top Ge atom", "note": "0.8 per nm²; no bond to the surface; its class is unchecked against measurements", "r²SCAN+rVV10": -0.16, "rev-vdW-DF2": -0.13, "RPBE-D3": -0.12, "HSE06-D3": -0.15, "ωB97M-V": -0.19}], "agreement": {"margin": 0.05, "all methods": {"on_each_member's_sign": {"agree": 5, "disagree": 0}, "on_each_pair's_order": {"agree": 0, "disagree": 0, "too_close_to_tell": 10}}, "rev-vdW-DF2 against r²SCAN+rVV10": {"on_each_member's_sign": {"agree": 5, "disagree": 0}, "on_each_pair's_order": {"agree": 0, "disagree": 0, "too_close_to_tell": 10}, "mean_difference": 0.014, "mean_absolute_difference_as_percent_of_the_mean_size": 10.4, "mean_absolute_difference_in_changes_between_members_as_percent_of_their_mean_size": null}, "RPBE-D3 against r²SCAN+rVV10": {"on_each_member's_sign": {"agree": 5, "disagree": 0}, "on_each_pair's_order": {"agree": 0, "disagree": 0, "too_close_to_tell": 10}, "mean_difference": 0.004, "mean_absolute_difference_as_percent_of_the_mean_size": 17.9, "mean_absolute_difference_in_changes_between_members_as_percent_of_their_mean_size": null}, "HSE06-D3 against r²SCAN+rVV10": {"on_each_member's_sign": {"agree": 5, "disagree": 0}, "on_each_pair's_order": {"agree": 0, "disagree": 0, "too_close_to_tell": 10}, "mean_difference": -0.006, "mean_absolute_difference_as_percent_of_the_mean_size": 10.4, "mean_absolute_difference_in_changes_between_members_as_percent_of_their_mean_size": null}, "ωB97M-V against r²SCAN+rVV10": {"on_each_member's_sign": {"agree": 5, "disagree": 0}, "on_each_pair's_order": {"agree": 1, "disagree": 0, "too_close_to_tell": 9}, "mean_difference": -0.018, "mean_absolute_difference_as_percent_of_the_mean_size": 13.4, "mean_absolute_difference_in_changes_between_members_as_percent_of_their_mean_size": null}}}]}